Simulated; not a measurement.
{"formula": "Ca5Sb2P", "space_group": "Pnma", "property": "magnetic ground state among collinear orders", "method": {"name": "r²SCAN+rVV10", "program": "dft", "known_error": "On insulators without a U in our tests, it told rightly whether a magnet has a net moment or is an antiferromagnet in 124 of 135, missed measured ordered moments by 0.4 μB on average, and gave an order to 9 of 22 that really have none. Its competing phases and elements may have used any of our builds. Put on one zero, their energies agreed within 0.13 meV per atom in nine of ten, but about one magnetic run in fifty ended in another state."}, "notes": ["The moments are spins alone, and a site's is that within a sphere whose radius is about 0.4 of its atom's shortest bond.", "A label such as Ca1 counts that element's sites, in the structure's order.", "The values leave out spin–orbit coupling."], "caution": "Some of these results are doubtful; see the notes after them.", "values": {"magnetic_order": "antiferromagnetic", "kind_of_order_is_decided_in_this_method": true, "net_moment_μB_per_formula_unit": 0.0, "site_moments_μB": {"Ca1": [0.07, -0.07], "Ca3": [0.03, -0.03], "Ca4": [0.06, -0.06], "P": [0.01, -0.01]}, "list_of_orders": [{"order": "spins opposed in half of the Ca4–Ca4 pairs at 3.53 Å, all of the Ca1–Ca4 pairs at 5.58 Å and half at 5.95 Å", "energy_meV_per_magnetic_atom": -3.4}, {"order": "spins opposed in half of the Ca4–Ca4 pairs at 3.53 Å, none of the Ca1–Ca4 pairs at 5.58 Å and half at 5.95 Å", "energy_meV_per_magnetic_atom": -3.3}, {"order": "spins opposed in half of the Ca4–Ca4 pairs at 3.53 Å, all of the Ca1–Ca4 pairs at 5.58 Å and all at 5.95 Å", "energy_meV_per_magnetic_atom": -2.6}, {"order": "the ground state's order (spins opposed in none of the Ca4–Ca4 pairs at 3.53 Å, none of the Ca1–Ca4 pairs at 5.58 Å and all at 5.95 Å)", "energy_meV_per_magnetic_atom": -1.9}, {"order": "spins opposed in all of the Ca4–Ca4 pairs at 3.53 Å, none of the Ca1–Ca4 pairs at 5.58 Å and none at 5.95 Å", "energy_meV_per_magnetic_atom": -1.7}, {"order": "parallel spins", "energy_meV_per_magnetic_atom": 0}]}, "structure": {"cell": {"a": 12.286, "b": 9.208, "c": 8.056}, "sites": [["Ca", "4c", 0.0026, 0.25, 0.0455], ["Ca", "4c", 0.2136, 0.25, 0.3364], ["Ca", "4c", 0.2962, 0.25, 0.8655], ["Ca", "8d", 0.0706, 0.0377, 0.6855], ["Sb", "8d", 0.1712, 0.5116, 0.0698], ["P", "4c", 0.4853, 0.25, 0.074]], "relaxed_in": "r²SCAN+rVV10", "starting_structure": "a guess, made by putting other elements into another crystal's structure, and relaxing or resizing it with learned potentials"}, "ground_state": {"method": "r²SCAN+rVV10", "program": "dft", "energy_above_hull_meV_per_atom": 0}, "notes_on_the_results": {"notes": ["By their coarse meshes of k-points, the list's energies can be several meV off.", "Spins are parallel out to 5.76 Å, and opposed in all of the Ca1–Ca4 pairs at 5.95 Å and in all at 5.98 Å. Each spin is spread over several atoms or lies between them. The spin density's absolute value adds up to 0.94 μB per formula unit, and the moments within atomic spheres, without their signs, to 0.23. The state that counts as parallel spins has a net moment of 1.00 μB per formula unit.", "This is the lowest state found from 29 collinear starts. The list's distances and energies, per magnetic atom, are from rougher runs with fewer k-points, on the structure relaxed from parallel spins. With the full k-points, and relaxed only where that promised a gain, this state lies 1.8 meV per magnetic atom below parallel spins. Relaxing this order promised next to no gain, so its structure is the one to which the parallel start relaxed. Most of the moment lies outside the spheres of the atoms that count as magnetic, so these energies aren't couplings between those atoms' spins. The list leaves out the starts that lost their opposed spins, or that were compared only on other k-points, and some higher states. The atoms that count as magnetic here are 3/5 of the Ca.", "Another opposed order of its spins, which wasn't relaxed, may lie as low, and would have somewhat different moments and bands."]}}